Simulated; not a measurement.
{"series": "Adsorption of water and the alcohols, ROH, on Ir(111), with a quarter layer of O in fcc hollows (2×2)", "what_changes": "the group R", "about": "These values are gathered from the members' own records, and the series may have further members that aren't given here. A pair of members is compared in the methods that have both. The methods disagree on it if two put it in opposite orders, each by more than any stated margin, and it's otherwise too close to tell if one is within that margin. Signs are counted likewise. A percentage is null where the mean size is within the margin. Agreement between methods doesn't show that they're right.", "quantities": [{"quantity": "adsorption energy, in eV", "methods_and_checks": ["Plane-wave PAW DFT, with one adsorbate in a periodic slab's cell. A learned potential proposed the poses, r²SCAN+rVV10 relaxed the best, and the other functionals took its lowest structure, which they relaxed again on metals and left as it was elsewhere, so another form may be lower in them. Each value is for the lowest structure found in which the adsorbate stays whole, counted from the clean slab and the free adsorbate, and is negative for binding. A member that reacted in every start, or in effect in its lowest structure, is missing. Reactions weren't searched for and no barrier was calculated, so a member with no remark on a lower product may be only metastable too. Members can also differ in their cell, as each one's coverage shows, and unlike surfaces in their slab's thickness and in how fully they're ended."], "members": [{"member": "H2O", "note": "1.0 per nm²; O bonded to the surface's Ir at 2.23 Å; its class is unchecked against measurements", "r²SCAN+rVV10": -0.9, "rev-vdW-DF2": -0.72, "vdW-DF2": -0.49, "RPBE": -0.25}, {"member": "MeOH", "note": "1.0 per nm²; O bonded to the surface's Ir at 2.20 Å, hydrogen-bonded; its class is unchecked against measurements", "r²SCAN+rVV10": -1.07, "rev-vdW-DF2": -0.88, "vdW-DF2": -0.66, "RPBE": -0.21}, {"member": "EtOH", "note": "1.0 per nm²; O bonded to the surface's Ir at 2.21 Å, hydrogen-bonded; its class is unchecked against measurements", "r²SCAN+rVV10": -1.15, "rev-vdW-DF2": -0.94, "vdW-DF2": -0.71}, {"member": "iPrOH", "note": "1.0 per nm²; O bonded to the surface's Ir at 2.17 Å, hydrogen-bonded; its class is unchecked against measurements", "r²SCAN+rVV10": -1.23, "rev-vdW-DF2": -1.01, "vdW-DF2": -0.78}, {"member": "tBuOH", "note": "1.0 per nm²; O bonded to the surface's Ir at 2.22 Å, hydrogen-bonded; its class is unchecked against measurements", "r²SCAN+rVV10": -1.2, "rev-vdW-DF2": -0.97, "vdW-DF2": -0.76}, {"member": "phenol", "note": "1.0 per nm²; C bonded to the surface's O at 1.38 Å, with 2 Ir–O bonds of the slab opened; its class is unchecked against measurements", "r²SCAN+rVV10": -2.03, "rev-vdW-DF2": -1.71, "vdW-DF2": 0.24}], "agreement": {"margin": 0.05, "all methods": {"on_each_member's_sign": {"agree": 5, "disagree": 1}, "on_each_pair's_order": {"agree": 6, "disagree": 5, "too_close_to_tell": 4}}, "rev-vdW-DF2 against r²SCAN+rVV10": {"on_each_member's_sign": {"agree": 6, "disagree": 0}, "on_each_pair's_order": {"agree": 13, "disagree": 0, "too_close_to_tell": 2}, "mean_difference": 0.225, "mean_absolute_difference_as_percent_of_the_mean_size": 17.8, "mean_absolute_difference_in_changes_between_members_as_percent_of_their_mean_size": 13.4}, "vdW-DF2 against r²SCAN+rVV10": {"on_each_member's_sign": {"agree": 5, "disagree": 1}, "on_each_pair's_order": {"agree": 7, "disagree": 5, "too_close_to_tell": 3}, "mean_difference": 0.737, "mean_absolute_difference_as_percent_of_the_mean_size": 58.3, "mean_absolute_difference_in_changes_between_members_as_percent_of_their_mean_size": 152.4}, "RPBE against r²SCAN+rVV10": {"on_each_member's_sign": {"agree": 2, "disagree": 0}, "on_each_pair's_order": {"agree": 0, "disagree": 0, "too_close_to_tell": 1}, "mean_difference": 0.755, "mean_absolute_difference_as_percent_of_the_mean_size": 76.6, "mean_absolute_difference_in_changes_between_members_as_percent_of_their_mean_size": 123.5}}}]}